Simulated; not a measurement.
{"formula": "MnRh3Ga2", "space_group": "P-3m1", "property": "magnetic ground state among collinear orders", "method": {"name": "r²SCAN", "program": "our DFT code", "known_error": "On metals of V to Ni other than oxides and halides in our tests, it told rightly whether a magnet has a net moment or is an antiferromagnet in 82 of 96, made strong magnets' net moments 14% too large on average, and gave moments to 13 of 22 that have no magnetic order. Its competing phases and elements may have used any of our builds. Put on one zero, their energies agreed within 0.13 meV per atom in nine of ten, but about one magnetic run in fifty ended in another state."}, "notes": ["The moments are spins alone, and a site's is that within a sphere whose radius is about 0.4 of its atom's shortest bond.", "A label such as Rh1 counts that element's sites, in the structure's order.", "The polarisation is averaged over about 0.1 eV.", "Moments that are too large can reverse the polarisation's sign, as they do in iron.", "In our tests r²SCAN made most magnetic metals' net moments too large, a few by over half. A weak moment can be several times too large, and even a large one may not be real."], "caution": "Some of these results are doubtful; see the notes after them.", "structure": {"cell": {"a": 4.255, "c": 5.219}, "sites": [["Mn", "1a", 0, 0, 0], ["Rh", "1b", 0, 0, 0.5], ["Rh", "2d", "1/3", "2/3", 0.1787], ["Ga", "2d", "1/3", "2/3", 0.6813]], "relaxed_in": "r²SCAN", "starting_structure": "a guess, made by putting other elements into another crystal's structure, and relaxing or resizing it with learned potentials"}, "values": {"magnetic_order": "ferromagnetic", "kind_of_order_is_decided_in_this_method": true, "net_moment_μB_per_formula_unit": 4.67, "magnetisation_T": 0.67, "site_moments_μB": {"Mn": 3.92, "Rh1": 0.25, "Rh2": 0.28}, "spin_polarisation_at_fermi_level_percent": 1, "list_of_orders": [{"order": "parallel spins", "energy_meV_per_magnetic_atom": 0}, {"order": "spins opposed in none of the Mn–Mn pairs at 4.25 Å, all at 5.22 Å and none at 7.37 Å", "energy_meV_per_magnetic_atom": 16.4}, {"order": "spins opposed in none of the Mn–Mn pairs at 4.25 Å, half at 5.22 Å and none at 7.37 Å", "energy_meV_per_magnetic_atom": 31}, {"order": "spins opposed in 2/3 of the Mn–Mn pairs at 4.25 Å, all at 5.22 Å and 1/3 at 7.37 Å", "energy_meV_per_magnetic_atom": 51}]}, "ground_state": {"method": "r²SCAN", "program": "our DFT code", "energy_above_hull_meV_per_atom": 0}, "repeats": [{"of": "relaxation and ground state", "report": ["VASP relaxed MnRh₃Ga₂ again in r²SCAN, from our DFT code's structure but with its own starting spins, with VASP's own PAW files and energies of the elements. Our DFT code's values are in brackets.", "It has space group P-3m1, with a = 4.256 Å (4.255 Å), c = 5.224 Å (5.219 Å), and no atom shifted by more than 0.001 Å within the cell.", "Formation energy: −0.725 eV per atom (−0.729).", "Volume: 13.66 Å³ per atom (13.64).", "Gap: 0.00 eV (0.00).", "Net moment: 4.66 μB per formula unit (4.67).", "Largest site moment: 3.92 μB (3.92).", "Magnetism: ferromagnetic, with a net moment of 4.66 μB per formula unit (μ₀M = 0.662 T). The moments within atomic spheres, whose radii are about 0.4 of each atom's shortest bond and so grow with it, are Mn 3.92, Rh1 0.24, Rh2 0.27 μB.", "This is the lowest state found from seven collinear starts. On the structure relaxed from parallel spins, rougher runs with fewer k-points give the states these energies in meV per Mn, by the share of Mn–Mn pairs that are opposed: parallel, 0; none at 4.26 Å, all at 5.22 Å and none at 7.37 Å, +16.7; none at 4.26 Å, half at 5.22 Å and none at 7.37 Å, +30; 2/3 at 4.26 Å, all at 5.22 Å and 1/3 at 7.37 Å, +31. With the full k-points, and relaxed only where that promised a gain, the best other state lies 26 meV per Mn higher. The list leaves out further states, from +42 up."], "run_times": {"this_calculation": ["VASP, r²SCAN single point, 4 runs (spin-polarised, light settings): from 2.3 min (6 atoms, 72 k-points) to 8.5 min (12 atoms, 144 k-points) on 4 vCPUs, summing to 17 min.", "VASP, r²SCAN single point, 8 runs (spin-polarised): from 4.8 min (12 atoms, 144 k-points, light settings) to 78 min (12 atoms, 400 k-points) on 16 vCPUs, summing to 3.2 h.", "The learned potential PET-OMat, finite-difference Hessian to precondition DFT's relaxation, 2 runs (6 atoms): 6 to 7 s each on 4 vCPUs (AMD EPYC).", "VASP, r²SCAN relaxation, 2 runs (6 atoms, spin-polarised, 2 steps): 4.6 min (288 k-points) and 5.0 min (800 k-points) on 16 vCPUs.", "VASP, r²SCAN single point with band energies (6 atoms, 800 k-points, bands at 170 k-points, spin-polarised): 8.9 min on 16 vCPUs (AMD EPYC).", "Together these used 57 vCPU-hours."]}}], "notes_on_the_results": {"notes": ["By their coarse meshes of k-points, the list's energies can be several meV off.", "Learned potentials relaxed some other structures of this formula and put them higher, and DFT didn't calculate them, so one may still be lower.", "This is the lowest state found from seven collinear starts. The list's distances and energies, per Mn, are from rougher runs with fewer k-points, on the structure relaxed from parallel spins. With the two compared states relaxed and with the full k-points, the best other state lies 25 meV per Mn higher. The list leaves out further states, from +55 up."]}}